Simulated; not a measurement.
{"material": "Fm-3m BaTe(100) on Fd-3m ZnAl₂S₄(100)", "family": "junctions of semiconductors and insulators", "design": {"substrate": "ZnAl2S4", "film": "BaTe", "fit": 1}, "method": "One abrupt interface between two stoichiometric slabs in vacuum, at 0 K, with the film strained to the substrate. Indices are on the axes of each space group's standard setting. Each crystal was relaxed beforehand in r²SCAN+rVV10 in VASP. The learned potential PET-MAD ranked its faces and endings, and with D3 chose the arrangement, and but for magnetic metals and some other magnets set the film's thinning and inner displacements and each slab's far face, which DFT holds as they are. r²SCAN+rVV10 in our DFT code (PAW, 480 eV, dipole correction) relaxed up to 6 Å on each side of the interface, and the same atoms of each slab alone, for up to three pairs of endings. The values are those of the pair with the highest work of separation less the cost of its two cuts, which is the potential's less what the bare slabs gain in DFT. Band edges are those of the unstrained bulk crystals in HSE06, plus any spin–orbit shift from r²SCAN in VASP, lined up by the atoms' potentials in each slab's middle, and followed to the interface along any field there.", "check_against_measurements": {"summary": "The valence offsets were compared with published measurements on 103 pairs, whatever face was measured, and the conduction offsets on 40, many of them derived from measured gaps. They were 0.91 and 0.93 eV off (root mean square). Half of the valence offsets were within 0.38 eV, but 19 missed by over 1 eV, and the worst by 3.9 eV. Sorted afterwards, those with a face that is said to be made neutral by a partly filled plane, or with a warning of a field, did no better than predicting no change, and those with a gap of over 6 eV were about 1.2 eV off. The work and the dipole are unchecked. About a fifth of the library was added after this comparison: most of its magnets, ordered alloys and semimetals, every crystal of over 24 atoms, and those with Pr, Nd or a noble gas.", "properties": {"valence offset": {"bar": "missed, with a mean error in a change of 0.92 eV, against a bar of 0.35 and 1.76 for predicting no change", "least_change_taken_as_resolved": "0.95 eV"}, "conduction offset": {"bar": "missed, with a mean error in a change of 0.70 eV, against a bar of 0.35 and 1.42 for predicting no change", "least_change_taken_as_resolved": "0.95 eV"}}}, "known_limit": "Our DFT code often warns that a k-mesh, which is shifted off Γ, lacks the crystal's symmetry. For 107 bulk crystals with that warning, the HSE06 gaps were within 0.1 eV of VASP's. Its effect on the slabs is untested.", "warnings": ["Nothing tests how far the two crystals would react in time, or whether this interface could be grown. Other faces, endings or oxygen contents can give very different values."], "caution": "Some of these results are doubtful; see the notes after them.", "substrate": {"formula": "ZnAl2S4", "space_group": "Fd-3m", "lattice_lengths_A": [9.982, 9.982, 9.982], "face": "(100)", "cells_in_the_ending": 1, "outer_planes_before_relaxing": "AlS₂, Zn at 1.3 Å, Al₂S₄ at 2.6 Å (the cut goes through a plane of Al₂S₄, and leaves it partly filled, with AlS₂)", "on_the_relaxed_bare_face": "each element's outermost atom lies at a depth of 0.0 Å for S, 0.9 Å for Al and 1.8 Å for Zn", "hse06_gap_eV": 3.41, "r2scan_rvv10_gap_without_spin_orbit_coupling_eV": 2.87, "spin_orbit_coupling_included": true, "bare_ionisation_energy_eV": 7.74, "bare_electron_affinity_eV": 4.33}, "film": {"formula": "BaTe", "space_group": "Fm-3m", "lattice_lengths_A": [7.02, 7.02, 7.02], "face": "(100)", "cells_in_the_ending": 1, "outer_planes_before_relaxing": "BaTe, BaTe at 3.5 Å", "on_the_relaxed_bare_face": "each element's outermost atom lies at a depth of 0.0 Å for Te and 0.1 Å for Ba", "note": "The lattice lengths are the unstrained crystal's, and the bare levels the strained film's.", "hse06_gap_eV": 2.04, "r2scan_rvv10_gap_without_spin_orbit_coupling_eV": 1.92, "spin_orbit_coupling_included": true, "bare_ionisation_energy_eV": 4.58, "bare_electron_affinity_eV": 2.53}, "fit": "2 cells of BaTe(100) on 1 of ZnAl₂S₄(100), with [010] along [011], in 49.8 Å² and 80 atoms; the film is strained by +0.5% and +0.5% in the plane and +0.1% along its normal", "values": {"valence_offset_eV": 1.98, "conduction_offset_eV": 0.61, "work_of_separation_J_per_m2": 0.52, "shortest_distance_across_A": 2.72, "interface_dipole_eV": -1.19, "alignment": "staggered (type II), with the lower conduction edge in ZnAl₂S₄ and the higher valence edge in BaTe"}, "standard_errors": {}, "definitions": {"valence_offset_eV": "The film's valence edge less the substrate's.", "conduction_offset_eV": "The film's conduction edge less the substrate's.", "work_of_separation_J_per_m2": "The energy to part the interface into two relaxed slabs, with the film still strained.", "shortest_distance_across_A": "The shortest distance between an atom of the substrate and one of the film.", "interface_dipole_eV": "How far joining raises the film's levels against the substrate's, from where a common vacuum level puts them."}, "search": ["the learned potential PET-MAD, with D3's dispersion, relaxed 32 placings, and has a work of separation of 0.54 J/m² for this one", "ZnAl₂S₄ ends, before relaxing and in one cell of its face, in AlS₂, Zn at 1.3 Å, Al₂S₄ at 2.6 Å (the cut goes through a plane of Al₂S₄, and leaves it partly filled, with AlS₂)", "BaTe ends, before relaxing and in one cell of its face, in BaTe, BaTe at 3.5 Å"], "other_endings": [], "bonding": "shortest distance across 2.72 Å (Te–Al, the film's atom first); contacts within 1.17 times their covalent radii and 0.7 Å of both atoms' shortest: Te–Al 2.0 per nm² at 2.72 Å, Ba–S 8.0 per nm² at 3.29–3.72 Å", "structure": {"cell_A": [[7.058, 0.0, 0.0], [0.0, 7.058, 0.0], [0.0, 0.0, 53.76]], "symbols": "S Al S Zn S S Al Al S S Zn S S Al Al S S Zn S S Al Al S S Zn S S Al Al S S Zn S S Al Al S S Zn S S Al Al S S Zn S S Al Al S S Zn S Al S Ba Te Ba Te Ba Te Ba Te Ba Te Ba Te Ba Te Ba Te Ba Te Ba Te Ba Te Ba Te", "substrate_atoms": 56, "positions_from_the_learned_potential_A": [[6.51, 1.68, 6.59], [5.41, 0.06, 7.46], [4.13, 5.44, 7.03], [6.99, 2.8, 8.44], [1.98, 0.06, 9.28], [5.21, 0.1, 9.72], [3.44, 1.74, 9.88], [3.59, 5.37, 9.29], [5.11, 3.47, 9.68], [1.87, 3.52, 9.53], [0.28, 0.05, 10.82], [3.5, 5.2, 11.89], [3.48, 1.97, 12.13], [1.73, 3.62, 12.05], [5.27, 3.6, 12.05], [0.01, 1.94, 12.16], [7.05, 5.22, 12.14], [3.53, 7.06, 13.31], [5.42, 3.53, 14.47], [1.63, 3.53, 14.47], [-0.0, 5.29, 14.56], [-0.0, 1.76, 14.56], [1.63, 7.06, 14.65], [5.42, 7.06, 14.65], [3.53, 3.53, 15.81], [7.06, 1.63, 16.96], [7.06, 5.42, 16.96], [5.29, -0.0, 17.05], [1.76, -0.0, 17.05], [3.53, 5.42, 17.15], [3.53, 1.63, 17.15], [7.06, 3.53, 18.3], [1.89, -0.0, 19.46], [5.16, -0.0, 19.46], [3.53, 1.76, 19.55], [3.53, 5.29, 19.55], [5.16, 3.53, 19.64], [1.89, 3.53, 19.64], [0.0, -0.0, 20.8], [3.53, 5.21, 21.99], [3.54, 1.93, 21.97], [1.76, 3.59, 22.03], [5.27, 3.6, 22.04], [7.04, 1.95, 21.98], [7.05, 5.21, 22.21], [3.68, 0.05, 23.33], [5.45, 3.52, 24.51], [1.58, 3.49, 24.43], [0.0, 5.4, 24.7], [7.02, 1.7, 24.23], [1.67, 0.08, 24.64], [5.46, 0.08, 24.79], [3.51, 2.81, 25.45], [0.3, 5.38, 27.02], [1.74, 7.05, 27.09], [3.2, 1.66, 27.31], [5.26, 3.51, 47.09], [5.26, 7.04, 47.17], [5.26, 7.04, 43.7], [5.26, 3.51, 43.68], [5.25, 3.51, 40.18], [5.25, 7.04, 40.18], [5.25, 7.04, 36.67], [5.25, 3.51, 36.67], [5.25, 3.51, 33.13], [5.26, 7.04, 33.15], [5.25, 7.04, 29.5], [5.25, 3.54, 29.76], [1.73, 7.04, 47.09], [1.73, 3.51, 47.17], [1.73, 3.51, 43.7], [1.73, 7.04, 43.68], [1.73, 7.04, 40.18], [1.73, 3.51, 40.18], [1.73, 3.51, 36.67], [1.73, 7.04, 36.67], [1.73, 7.03, 33.22], [1.72, 3.51, 33.18], [1.7, 3.49, 29.59], [1.71, 6.99, 29.84]], "relaxed_positions_A": [[6.51, 1.68, 6.59], [5.41, 0.06, 7.46], [4.13, 5.44, 7.03], [6.99, 2.8, 8.44], [1.98, 0.06, 9.28], [5.21, 0.1, 9.72], [3.44, 1.74, 9.88], [3.59, 5.37, 9.29], [5.11, 3.47, 9.68], [1.87, 3.52, 9.53], [0.28, 0.05, 10.82], [3.5, 5.2, 11.89], [3.48, 1.97, 12.13], [1.73, 3.62, 12.05], [5.27, 3.6, 12.05], [0.01, 1.94, 12.16], [7.05, 5.22, 12.14], [3.53, 7.06, 13.31], [5.42, 3.53, 14.47], [1.63, 3.53, 14.47], [0.0, 5.29, 14.56], [0.0, 1.76, 14.56], [1.63, 7.06, 14.65], [5.42, 7.06, 14.65], [3.53, 3.53, 15.81], [7.06, 1.63, 16.96], [7.06, 5.42, 16.96], [5.29, 0.0, 17.05], [1.76, 0.0, 17.05], [3.53, 5.42, 17.15], [3.53, 1.63, 17.15], [7.06, 3.53, 18.3], [1.89, 0.0, 19.46], [5.16, 0.0, 19.46], [3.53, 1.76, 19.55], [3.53, 5.29, 19.55], [5.16, 3.53, 19.64], [1.89, 3.53, 19.64], [0.0, 0.0, 20.8], [3.53, 5.21, 21.99], [3.54, 1.93, 21.97], [1.76, 3.58, 22.05], [5.28, 3.6, 22.06], [7.05, 1.95, 22.0], [7.05, 5.2, 22.21], [3.66, 0.05, 23.36], [5.45, 3.51, 24.52], [1.59, 3.49, 24.44], [0.01, 5.38, 24.73], [7.02, 1.69, 24.25], [1.66, 0.07, 24.67], [5.47, 0.08, 24.78], [3.52, 2.81, 25.5], [0.31, 5.36, 27.04], [1.72, 7.04, 27.15], [3.18, 1.64, 27.35], [5.25, 3.51, 47.13], [5.25, 7.04, 47.21], [5.25, 7.04, 43.74], [5.25, 3.51, 43.71], [5.25, 3.51, 40.22], [5.25, 7.04, 40.22], [5.25, 7.04, 36.7], [5.25, 3.51, 36.7], [5.24, 3.51, 33.17], [5.25, 7.04, 33.15], [5.23, 7.04, 29.58], [5.25, 3.53, 29.75], [1.72, 7.04, 47.13], [1.72, 3.51, 47.21], [1.72, 3.51, 43.74], [1.72, 7.04, 43.71], [1.72, 7.04, 40.22], [1.72, 3.51, 40.22], [1.72, 3.51, 36.7], [1.72, 7.04, 36.7], [1.72, 7.03, 33.27], [1.72, 3.5, 33.18], [1.7, 3.49, 29.64], [1.69, 6.98, 29.87]], "largest_force_eV_per_A": 0.064}, "notes_on_the_results": {"warnings": ["ZnAl₂S₄'s bare levels, and so the dipole, are those of its partly filled plane, and may be far from a real surface's. So may the line-up, where the crystals hardly bond."]}, "run_times": ["structure search with the learned potential PET-MAD and D3 (80 atoms): 159 s on 16 vCPUs (Intel Xeon).", "r²SCAN+rVV10 potentials and edges of a bulk crystal in our DFT code, 2 runs (2 to 14 atoms): 9 to 11 s each on 16 vCPUs (AMD EPYC, Intel Xeon).", "HSE06 band edges of a bulk crystal in our DFT code, 2 runs (2 to 14 atoms): 9 to 12 s each on 16 vCPUs (AMD EPYC).", "r²SCAN+rVV10 relaxation of a slab in our DFT code, 3 runs (24 to 80 atoms): 20 to 76 s each on 16 vCPUs (AMD EPYC).", "r²SCAN+rVV10 single point of a slab in our DFT code, 3 runs (24 to 80 atoms): 29 to 65 s each on 16 vCPUs (AMD EPYC)."]}